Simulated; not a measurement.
{"title": "B dissolved in TiC, between its sites and at its vacancies", "series": ["B in conducting carbides, at vacancies", "B in conducting carbides, between the sites", "Light impurities in TiC, at C vacancies", "Light impurities in TiC, at Ti vacancies", "Light impurities in TiC, between the sites"], "method": "Plane-wave PAW DFT in VASP 6.6.1, in a neutral periodic cell of the ideal crystal, of fixed size, with no spin–orbit coupling. The supercells have no spin, though PBEsol tested the guest's main structures for a moment. The learned potentials PET-OMat-S 1.0 and PET-MAD-S 1.6 proposed structures and shaped the optimiser's steps, and give none of the values. r²SCAN relaxed them with quicker settings: a coarse 2×2×2 k-mesh, a smearing of 0.2 eV, a cutoff of 400 eV, and softer PAW datasets, some with fewer semicore shells. Those also gave the guest's force constants, by central differences with the host held still. Its final energies are single points at 500 eV, with the recommended or harder datasets, on a 5×5×5 mesh in the coarse mesh's density (Harris's energy), extrapolated from a smearing of 0.1 eV to none. For those each structure was given any symmetry that it had within 0.1 Å, and stretched to those datasets' lattice, which was relaxed at 800 eV. r²SCAN+rVV10, PBEsol and RPBE gave single points at those structures on the coarse mesh, stretched to each one's own lattice (for r²SCAN+rVV10 only to first order, by the pressure), and take r²SCAN's correction for the mesh and its force constants. Each relaxed its own gases and elements.", "search": "Each potential relaxed the guest from starts all over the crystal and within 2.8 Å of each vacancy, and shook the lowest forms. Forms with a neighbour of another element in the vacancy, and the guest at that neighbour's site, were also sought. r²SCAN screened the unlike low ones by single points, and relaxed the likeliest. A lower form can be missed, and the guest meets no other defect or guest. Twenty random cases were searched again, harder and from another seed but with the same potentials. They gave no lower interstitial, and one trap that was 0.04 eV lower. ", "definitions": "A solution energy is that of putting one guest atom in the crystal, in the lowest form found, and is positive where that costs energy. It's static unless it has the zero-point energies, of the guest and the gas alone. At a vacancy the guest may take the empty site or lie beside it, and the removed atom joins its own pure element (diamond; hexagonal close-packed Ti), so those energies are lower in a crystal that is poor in that element, and the sites are not for one equilibrium. A binding energy is that gained when an interstitial guest meets a vacancy that is already there. A solubility is the guests per host atom in equilibrium with 1 bar of each named gas, for an ideal gas and guests that don't meet. Above about −2 it only says how far the guest's activity must fall for the solution to be dilute, and any compound that the guest forms with the host would cap it. Values at a temperature count the guest's own harmonic vibrations and its equivalent places, but not the host's vibrations, expansion, melting or changes of phase, which can be worth a decade or two. A relaxation volume is the defect's swelling of the crystal at a fixed shape: the rise in the cell's pressure times its volume, over the bulk modulus for an even scaling of the perfect crystal. A free crystal's can differ much where the crystal is anisotropic or its atoms shift under pressure, and a small one even in sign. The strain energy is roughly what the even swelling would release, and hasn't been taken off.", "known_errors": "We found no sound measurement for this sort of guest and host, so these values are unchecked. In tests, a still finer mesh moved solution and binding energies by up to 0.07 eV (6%) in eight cases, harder datasets at 600 eV by up to 0.04 eV (1%) in six, and a self-consistent density moved five solution energies by up to 0.03 eV (1%). Seventeen metals' vacancies were within 3% of a second program's. The fine mesh's own correction can be 0.6 eV (20 to 60%), so the other methods, which borrow it, aren't wholly independent. The cell's size wasn't tested. Relaxation volumes come from the coarse mesh, and were up to 12% off for five interstitials, and probably about 20% for copper's vacancy, though one doubtful test gave 50%.", "host": {"name": "TiC", "structure": "rock salt", "space_group": "Fm-3m (225)", "r²SCAN lattice constants, Å": [4.333, 4.333, 4.333], "r²SCAN bulk modulus, under a uniform stretch with no relaxation, GPa": 262, "supercell": "128 sites, about 12 Å or more from their images", "formation energy, eV per atom": {"r²SCAN": -1.03, "r²SCAN+rVV10": -1.05, "PBEsol": -0.92, "RPBE": -0.87}, "r²SCAN mean Bader charges, e": {"Ti": 1.76, "C": -1.76}}, "forms": {"as an interstitial": {"solution energy, eV": {"from α-rhombohedral B": {"static": {"r²SCAN": 1.96, "r²SCAN+rVV10": 1.97, "PBEsol": 1.71, "RPBE": 1.75}}, "from B₂H₆, leaving H₂": {"static": {"r²SCAN": 2.08, "r²SCAN+rVV10": 2.01, "PBEsol": 1.77, "RPBE": 1.89}, "with zero-point energies": {"r²SCAN": 1.77, "r²SCAN+rVV10": 1.69, "PBEsol": 1.46, "RPBE": 1.59}}}, "agreement": "r²SCAN, r²SCAN+rVV10, PBEsol and RPBE put the static solution energy from α-rhombohedral B from 1.71 to 1.97 eV, a spread of 13% of r²SCAN's value.", "log₁₀ of the solubility in this form": {"under B₂H₆ and H₂": {"100 °C": {"r²SCAN": -20.6, "r²SCAN+rVV10": -19.6, "PBEsol": -16.5, "RPBE": -18.2}, "400 °C": {"r²SCAN": -9.2, "r²SCAN+rVV10": -8.7, "PBEsol": -6.9, "RPBE": -7.9}, "800 °C": {"r²SCAN": -3.8, "r²SCAN+rVV10": -3.5, "PBEsol": -2.4, "RPBE": -3.0}}}, "r²SCAN's lowest form": {"form": "The guest lies 1.88 Å from the nearest site, which is one of Ti.", "guest's nearest atoms' distances, Å": {"C": [1.74, 1.74, 1.74, 1.74], "Ti": [2.11, 2.11, 2.11, 2.11]}, "guest's Bader charge, e": 1.0, "guest's Bader volume, Å³": 3.7, "quanta of the guest's vibrations, meV": [85, 85, 85], "relaxation volume, Å³": 6.1, "strain energy of the fixed cell, eV": 0.02, "atoms around the guest (x y z from it, Å)": "C -1.00 -1.00 -1.00; C -1.00 1.00 1.00; C 1.00 -1.00 1.00; C 1.00 1.00 -1.00; Ti -1.22 -1.22 1.22; Ti -1.22 1.22 -1.22; Ti 1.22 -1.22 -1.22; Ti 1.22 1.22 1.22"}}, "at the C vacancy": {"lone vacancy's formation energy, eV": {"r²SCAN": 0.85, "r²SCAN+rVV10": 0.93, "PBEsol": 0.69, "RPBE": 0.52}, "solution energy, with the making of the vacancy, eV": {"from α-rhombohedral B": {"static": {"r²SCAN": 1.33, "r²SCAN+rVV10": 1.33, "PBEsol": 1.14, "RPBE": 1.13}}, "from B₂H₆, leaving H₂": {"static": {"r²SCAN": 1.45, "r²SCAN+rVV10": 1.37, "PBEsol": 1.2, "RPBE": 1.27}, "with zero-point energies": {"r²SCAN": 1.13, "r²SCAN+rVV10": 1.04, "PBEsol": 0.88, "RPBE": 0.95}}}, "binding energy, eV": {"static": {"r²SCAN": 1.48, "r²SCAN+rVV10": 1.57, "PBEsol": 1.26, "RPBE": 1.15}, "with zero-point energies": {"r²SCAN": 1.5, "r²SCAN+rVV10": 1.59, "PBEsol": 1.27, "RPBE": 1.16}}, "agreement": "r²SCAN, r²SCAN+rVV10, PBEsol and RPBE put the static binding energy from 1.15 to 1.57 eV, a spread of 28% of r²SCAN's value.", "log₁₀ of the vacancies per host atom that would trap half of the guests": {"100 °C": {"r²SCAN": -20.2, "r²SCAN+rVV10": -21.5, "PBEsol": -17.2, "RPBE": -15.7}, "400 °C": {"r²SCAN": -11.3, "r²SCAN+rVV10": -11.9, "PBEsol": -9.6, "RPBE": -8.8}, "800 °C": {"r²SCAN": -7.1, "r²SCAN+rVV10": -7.5, "PBEsol": -6.1, "RPBE": -5.6}}, "in r²SCAN": {"form": "The guest is on a site of C, 0.0 Å from its centre.", "guest's nearest atoms' distances, Å": {"Ti": [2.21, 2.21, 2.21, 2.21, 2.21, 2.21]}, "guest's Bader charge, e": -1.43, "guest's Bader volume, Å³": 12.8, "quanta of the guest's vibrations, meV": [76, 76, 76], "relaxation volume, Å³": 1.8, "strain energy of the fixed cell, eV": 0.0, "atoms around the guest (x y z from it, Å)": "Ti -2.21 0.00 0.00; Ti 0.00 -2.21 0.00; Ti 0.00 0.00 2.21; Ti 0.00 0.00 -2.21; Ti 0.00 2.21 0.00; Ti 2.21 0.00 0.00; C 0.00 2.17 2.17; C 0.00 -2.17 -2.17; C 2.17 0.00 2.17; C 2.17 -2.17 0.00; C -2.17 0.00 -2.17; C -2.17 2.17 0.00; C 2.17 2.17 0.00; C 2.17 0.00 -2.17; C 0.00 2.17 -2.17; C -2.17 -2.17 0.00; C -2.17 0.00 2.17; C 0.00 -2.17 2.17"}}, "at the Ti vacancy": {"lone vacancy's formation energy, eV": {"r²SCAN": 6.5, "r²SCAN+rVV10": 6.71, "PBEsol": 5.8, "RPBE": 5.32}, "solution energy, with the making of the vacancy, eV": {"from α-rhombohedral B": {"static": {"r²SCAN": 5.39, "r²SCAN+rVV10": 5.5, "PBEsol": 4.93, "RPBE": 4.63}}, "from B₂H₆, leaving H₂": {"static": {"r²SCAN": 5.52, "r²SCAN+rVV10": 5.54, "PBEsol": 4.98, "RPBE": 4.76}, "with zero-point energies": {"r²SCAN": 5.19, "r²SCAN+rVV10": 5.21, "PBEsol": 4.66, "RPBE": 4.45}}}, "binding energy, eV": {"static": {"r²SCAN": 3.07, "r²SCAN+rVV10": 3.18, "PBEsol": 2.59, "RPBE": 2.45}, "with zero-point energies": {"r²SCAN": 3.08, "r²SCAN+rVV10": 3.19, "PBEsol": 2.6, "RPBE": 2.47}}, "agreement": "r²SCAN, r²SCAN+rVV10, PBEsol and RPBE put the static binding energy from 2.45 to 3.18 eV, a spread of 24% of r²SCAN's value.", "log₁₀ of the vacancies per host atom that would trap half of the guests": {"100 °C": {"r²SCAN": -42.3, "r²SCAN+rVV10": -43.8, "PBEsol": -35.8, "RPBE": -34.0}, "400 °C": {"r²SCAN": -23.8, "r²SCAN+rVV10": -24.6, "PBEsol": -20.2, "RPBE": -19.2}, "800 °C": {"r²SCAN": -15.2, "r²SCAN+rVV10": -15.7, "PBEsol": -13.0, "RPBE": -12.3}}, "the lone vacancy, in r²SCAN": "Its lowest form found isn't the plain one. Sites with no atom of their own within 0.7 Å: Ti (0.0 Å from the emptied site), C (2.2 Å from the emptied site), C (2.2 Å from the emptied site). An atom of C (0.8 Å from the emptied site) lies off the sites, or shares one. An atom of C (0.8 Å from the emptied site) lies off the sites, or shares one.", "in r²SCAN": {"form": "The guest lies 0.81 Å from the nearest site, which is one of Ti. Sites with no atom of their own within 0.7 Å: Ti (0.8 Å from the guest), C (2.7 Å from the guest). An atom of C (1.6 Å from the guest) lies off the sites, or shares one.", "guest's nearest atoms' distances, Å": {"C": [1.61, 1.71, 1.71, 1.77]}, "guest's Bader charge, e": 1.73, "guest's Bader volume, Å³": 2.9, "quanta of the guest's vibrations, meV": [56, 68, 100], "relaxation volume, Å³": -1.1, "strain energy of the fixed cell, eV": 0.0, "atoms around the guest (x y z from it, Å)": "C 1.09 -0.46 1.09; C 0.45 -0.42 -1.59; C -1.59 -0.42 0.45; C 0.42 1.67 0.42; Ti -1.70 -0.45 -1.70; Ti -1.70 1.74 0.47; Ti 0.47 1.74 -1.70; C 2.48 -0.48 0.57; C 0.57 -0.48 2.48; C -1.70 1.74 -1.70; Ti 2.64 -0.45 -1.70; Ti -1.70 -0.45 2.64; Ti 0.48 -2.60 -1.79; Ti -1.79 -2.60 0.48; Ti 0.49 1.75 2.65; Ti 2.65 1.75 0.49"}}}, "run_times": ["a perfect crystal, relaxed in r²SCAN in VASP, 5 runs (2 to 12 atoms): 58 to 417 s each on 32 vCPUs (AMD EPYC, Intel Xeon).", "a perfect crystal, relaxed in PBEsol in VASP, 4 runs (2 to 12 atoms): 49 to 209 s each on 32 vCPUs (AMD EPYC, Intel Xeon).", "a perfect crystal, relaxed in RPBE in VASP, 4 runs (2 to 12 atoms): 35 to 324 s each on 32 vCPUs (AMD EPYC, Intel Xeon).", "a perfect crystal, relaxed in r²SCAN+rVV10 in VASP, 4 runs (2 to 12 atoms): 68 to 400 s each on 32 vCPUs (AMD EPYC, Intel Xeon).", "a reference gas, relaxed in r²SCAN in VASP, with its vibrations, 2 runs (2 to 8 atoms): 197 to 926 s each on 16 vCPUs (AMD EPYC).", "a reference gas, relaxed in PBEsol in VASP, with its vibrations, 2 runs (2 to 8 atoms): 195 to 347 s each on 16 vCPUs (AMD EPYC).", "a reference gas, relaxed in RPBE in VASP, with its vibrations, 2 runs (2 to 8 atoms): 90 to 338 s each on 16 vCPUs (AMD EPYC).", "a reference gas, relaxed in r²SCAN+rVV10 in VASP, with its vibrations, 2 runs (2 to 8 atoms): 550 to 2,376 s each on 16 vCPUs (AMD EPYC).", "single points in r²SCAN and r²SCAN+rVV10 in VASP, with Bader charges by critic2, and r²SCAN's levels on the fine mesh, 7 runs (127 to 129 atoms): 2,186 to 7,783 s each on 32 vCPUs (AMD EPYC, Intel Xeon).", "a PBEsol single point in VASP, on the coarse mesh, 7 runs (127 to 129 atoms): 646 to 1,112 s each on 16 vCPUs (AMD EPYC, Intel Xeon).", "a RPBE single point in VASP, on the coarse mesh, 7 runs (127 to 129 atoms): 748 to 1,219 s each on 16 vCPUs (AMD EPYC, Intel Xeon).", "a search for forms and paths with the learned potential PET-OMat-S 1.0, which only proposes structures (129 atoms): 562 s on 8 vCPUs (AMD EPYC).", "a search for forms and paths with the learned potential PET-MAD-S 1.6, which only proposes structures (129 atoms): 543 s on 8 vCPUs (AMD EPYC).", "the choice of the next runs, with any further paths from the learned potential PET-OMat-S 1.0, 3 runs: 2 to 3 s each on 4 vCPUs (AMD EPYC, Intel Xeon).", "a r²SCAN single point in VASP, to screen a proposed structure, 22 runs (127 to 129 atoms): 460 to 2,686 s each on 16 vCPUs (AMD EPYC, Intel Xeon).", "a r²SCAN relaxation in VASP, with the guest's force constants, 4 runs (128 to 129 atoms): 1,518 to 2,327 s each on 32 vCPUs (AMD EPYC).", "a r²SCAN search for a saddle in VASP, with the guest's force constants and a descent to its ends (129 atoms): 2,409 s on 32 vCPUs (AMD EPYC).", "PBEsol single points in VASP, with and without spin, 4 runs (128 to 129 atoms): 1,762 to 2,243 s each on 16 vCPUs (AMD EPYC).", "a search for single sites' forms with the learned potential PET-MAD-S 1.6, which only proposes structures, 2 runs (127 atoms): 496 to 520 s each on 4 vCPUs (AMD EPYC).", "a search for single sites' forms with the learned potential PET-OMat-S 1.0, which only proposes structures, 2 runs (127 atoms): 304 to 370 s each on 4 vCPUs (AMD EPYC).", "a r²SCAN relaxation in VASP, 2 runs (127 atoms): 1,000 to 1,546 s each on 32 vCPUs (AMD EPYC, Intel Xeon).", "a search for the guest's forms at a vacancy with the learned potential PET-OMat-S 1.0, which only proposes structures, 4 runs (128 atoms): 113 to 183 s each on 8 vCPUs (AMD EPYC, Intel Xeon).", "a search for the guest's forms at a vacancy with the learned potential PET-MAD-S 1.6, which only proposes structures, 2 runs (128 atoms): 132 to 255 s each on 8 vCPUs (Intel Xeon)."]}